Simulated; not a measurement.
{"formula": "Na2LiBe2H7", "space_group": "P-42_1m", "property": "elastic stiffness", "method": {"name": "r²SCAN, from the stresses under strains of about 1% with the atoms relaxed, at 0 K", "program": "dft", "known_error": "In our tests of r²SCAN on semiconductors and insulators without moments, the bulk modulus was typically 6% from the measured one (167 crystals), and the shear modulus 4%, mostly too high (57)."}, "notes": ["The constants are the independent ones, in Voigt's notation, with x along a and y in the plane of a and b.", "The first three moduli are a polycrystal's, as Hill's means of Reuss's and Voigt's bounds, and they give the sound speeds and the Debye temperature. The hydrostatic bulk modulus is a single crystal's, in the limit of zero pressure. The minimum conductivity is Cahill's estimate of what vibrations alone would carry in the same solid fully disordered, at high temperature, and isn't the crystal's.", "An elastically stable crystal can still have unstable vibrations.", "The remaining notes are on the crystal's structure and ground state.", "The gap in r²SCAN is typically 20 to 30% too narrow, by our tests."], "values": {"bulk_modulus_GPa": 27.7, "shear_modulus_GPa": 18.1, "young_modulus_GPa": 44.6, "poisson_ratio": 0.23, "elastically_stable": true, "elastic_constants_GPa": {"C11": 49.3, "C12": 21.5, "C13": 13.2, "C33": 55.2, "C44": 16.7, "C66": 23.3}, "density_g_per_cm3": 1.07, "hydrostatic_bulk_modulus_GPa": 27.7, "bulk_modulus_bounds_GPa": [27.7, 27.7], "shear_modulus_bounds_GPa": [17.8, 18.4], "universal_anisotropy_index": 0.17, "bulk_over_shear_modulus": 1.53, "young_moduli_along_x_y_z_GPa": [38.9, 38.9, 50.3], "linear_compressibilities_along_x_y_z_per_TPa": [11.8, 11.8, 12.5], "longitudinal_sound_speed_km_per_s": 6.97, "transverse_sound_speed_km_per_s": 4.12, "mean_sound_speed_km_per_s": 4.56, "debye_temperature_K": 628, "minimum_lattice_thermal_conductivity_W_per_m_K": 1.8}, "structure": {"cell": {"a": 7.209, "c": 4.667}, "sites": [["Na", "4e", 0.1648, 0.6648, 0.4885], ["Li", "2a", 0, 0, 0], ["Be", "4e", 0.3661, 0.8661, 0.0675], ["H", "2c", 0, 0.5, 0.8229], ["H", "4e", 0.3578, 0.8578, 0.7649], ["H", "8f", 0.0742, 0.1999, 0.7898]], "relaxed_in": "r²SCAN", "starting_structure": "a guess, made by putting other elements into another crystal's structure, and relaxing or resizing it with learned potentials"}, "ground_state": {"method": "r²SCAN", "program": "dft", "energy_above_hull_meV_per_atom": 0, "magnetic_order": "none"}, "run_times": {"this_property": ["r²SCAN relaxation in a fixed cell for the elastic constants, 5 runs (24 atoms, 72 k-points): from 4 s (1 step) to 29 s (4 steps) on 16 vCPUs, summing to 92 s."]}}